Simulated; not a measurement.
{"series": "Wet etching by F⁻ with NH₄⁺, with 3 further water molecules: Si(SiH₃)–SiH₃, with H or OH on the centre", "what_changes": "the number of OH groups on the centre", "about": "These values are gathered from the members' own records, and the series may have further members that aren't given here. A pair of members is compared in the methods that have both. The methods disagree on it if two put it in opposite orders, each by more than any stated margin, and it's otherwise too close to tell if one is within that margin. Signs are counted likewise. A percentage is null where the mean size is within the margin. Agreement between methods doesn't show that they're right.", "quantities": [{"quantity": "the free-energy barrier at 25 °C, in kJ/mol, as the largest rise from the separate reactants, their complex or an intermediate", "methods_and_checks": ["Each cluster is a free molecule, whose name gives the bond that breaks after a dash, or as atoms 1 and 2 of its SMILES, and one step's rate isn't a film's etch rate. The functionals' values are def2-TZVPD single points by PySCF 2.15.1, in SMD water unless another continuum is named, on B3LYP-D4's structures, which a learned potential proposed, and with B3LYP-D4's vibrations. Any CCSD(T) is Psi4 1.11's DLPNO, with MP2's correction to the basis limit and ωB97M-V's solvation. The separate reactants are the cluster alone, and the etchant with its waters, each at 1 mol/L but for water, which is pure. Every method's barrier is along the path whose top is the lowest found by ωB97M-V, though it may start from a minimum beside that path, and every method's highest free energy is on that same path, which needn't be the lowest by the other methods. These calculations missed their check against measurements. ωB97M-V's barriers are 13 kJ/mol (17%) off on average for molecules in water, and order 49 of 53 clearly different pairs rightly, but its differences are about as far off as the measured ones are large. Against films' etch rates it's 27 kJ/mol (30%) off for Si, Ge and their compounds, and 44 (54%) too low for metals' oxides. It orders only 24 of 35 clear pairs of films rightly, and wrongly makes nitride faster than silica in dilute HF, and Ge slower than Si in H₂O₂.", "The etchant's parts start together, and the cost of bringing them together from a dilute bath is left out."], "members": [{"member": "SiH₂(SiH₃)–SiH₃", "note": "Associative. Its zero leaves out the coming together of F⁻ and NH₄⁺ from a dilute bath, whose free energy is −6 kJ/mol by ωB97M-V at 1 mol/L, from three waters round each.", "ωB97M-V": 120.0, "PBE0-D3(BJ)": 125.1, "r²SCAN-D4": 118.2, "LC-ωPBE-D3(BJ)": 138.4, "CCSD(T)": 136.8, "ωB97M-V in C-PCM": 109.8}, {"member": "SiH(SiH₃)(OH)–SiH₃", "note": "Associative. Its zero leaves out the coming together of F⁻ and NH₄⁺ from a dilute bath, whose free energy is −6 kJ/mol by ωB97M-V at 1 mol/L, from three waters round each.", "ωB97M-V": 71.4, "PBE0-D3(BJ)": 71.6, "r²SCAN-D4": 74.2, "LC-ωPBE-D3(BJ)": 91.7, "CCSD(T)": 83.4, "ωB97M-V in C-PCM": 62.0}, {"member": "Si(SiH₃)(OH)₂–SiH₃", "note": "Associative. Its zero leaves out the coming together of F⁻ and NH₄⁺ from a dilute bath, whose free energy is −6 kJ/mol by ωB97M-V at 1 mol/L, from three waters round each.", "ωB97M-V": 52.3, "PBE0-D3(BJ)": 56.3, "r²SCAN-D4": 55.5, "LC-ωPBE-D3(BJ)": 77.1, "ωB97M-V in C-PCM": 43.2}], "agreement": {"margin": 4.0, "all methods": {"on_each_member's_sign": {"agree": 3, "disagree": 0}, "on_each_pair's_order": {"agree": 3, "disagree": 0}}, "PBE0-D3(BJ) against ωB97M-V": {"on_each_member's_sign": {"agree": 3, "disagree": 0}, "on_each_pair's_order": {"agree": 3, "disagree": 0}, "mean_difference": 3.1, "mean_absolute_difference_as_percent_of_the_mean_size": 3.8, "mean_absolute_difference_in_changes_between_members_as_percent_of_their_mean_size": 7.2}, "r²SCAN-D4 against ωB97M-V": {"on_each_member's_sign": {"agree": 3, "disagree": 0}, "on_each_pair's_order": {"agree": 3, "disagree": 0}, "mean_difference": 1.4, "mean_absolute_difference_as_percent_of_the_mean_size": 3.2, "mean_absolute_difference_in_changes_between_members_as_percent_of_their_mean_size": 7.4}, "LC-ωPBE-D3(BJ) against ωB97M-V": {"on_each_member's_sign": {"agree": 3, "disagree": 0}, "on_each_pair's_order": {"agree": 3, "disagree": 0}, "mean_difference": 21.2, "mean_absolute_difference_as_percent_of_the_mean_size": 26.1, "mean_absolute_difference_in_changes_between_members_as_percent_of_their_mean_size": 9.5}, "ωB97M-V in C-PCM against ωB97M-V": {"on_each_member's_sign": {"agree": 3, "disagree": 0}, "on_each_pair's_order": {"agree": 3, "disagree": 0}, "mean_difference": -9.57, "mean_absolute_difference_as_percent_of_the_mean_size": 11.8, "mean_absolute_difference_in_changes_between_members_as_percent_of_their_mean_size": 1.6}, "CCSD(T) against ωB97M-V": {"on_each_member's_sign": {"agree": 2, "disagree": 0}, "on_each_pair's_order": {"agree": 1, "disagree": 0}, "mean_difference": 14.4, "mean_absolute_difference_as_percent_of_the_mean_size": 15.0, "mean_absolute_difference_in_changes_between_members_as_percent_of_their_mean_size": 9.9}}}, {"quantity": "the path's highest free energy above the separate reactants at 25 °C, in kJ/mol", "methods_and_checks": ["Each cluster is a free molecule, whose name gives the bond that breaks after a dash, or as atoms 1 and 2 of its SMILES, and one step's rate isn't a film's etch rate. The functionals' values are def2-TZVPD single points by PySCF 2.15.1, in SMD water unless another continuum is named, on B3LYP-D4's structures, which a learned potential proposed, and with B3LYP-D4's vibrations. Any CCSD(T) is Psi4 1.11's DLPNO, with MP2's correction to the basis limit and ωB97M-V's solvation. The separate reactants are the cluster alone, and the etchant with its waters, each at 1 mol/L but for water, which is pure. Every method's barrier is along the path whose top is the lowest found by ωB97M-V, though it may start from a minimum beside that path, and every method's highest free energy is on that same path, which needn't be the lowest by the other methods. These calculations missed their check against measurements. ωB97M-V's barriers are 13 kJ/mol (17%) off on average for molecules in water, and order 49 of 53 clearly different pairs rightly, but its differences are about as far off as the measured ones are large. Against films' etch rates it's 27 kJ/mol (30%) off for Si, Ge and their compounds, and 44 (54%) too low for metals' oxides. It orders only 24 of 35 clear pairs of films rightly, and wrongly makes nitride faster than silica in dilute HF, and Ge slower than Si in H₂O₂.", "The etchant's parts start together, and the cost of bringing them together from a dilute bath is left out."], "members": [{"member": "SiH₂(SiH₃)–SiH₃", "ωB97M-V": 120.0, "PBE0-D3(BJ)": 125.1, "r²SCAN-D4": 118.2, "LC-ωPBE-D3(BJ)": 138.4, "CCSD(T)": 136.8, "ωB97M-V in C-PCM": 109.8}, {"member": "SiH(SiH₃)(OH)–SiH₃", "ωB97M-V": 71.4, "PBE0-D3(BJ)": 71.6, "r²SCAN-D4": 74.2, "LC-ωPBE-D3(BJ)": 91.7, "CCSD(T)": 83.4, "ωB97M-V in C-PCM": 62.0}, {"member": "Si(SiH₃)(OH)₂–SiH₃", "ωB97M-V": 52.3, "PBE0-D3(BJ)": 56.3, "r²SCAN-D4": 55.5, "LC-ωPBE-D3(BJ)": 77.1, "ωB97M-V in C-PCM": 43.2}], "agreement": {"margin": 4.0, "all methods": {"on_each_member's_sign": {"agree": 3, "disagree": 0}, "on_each_pair's_order": {"agree": 3, "disagree": 0}}, "PBE0-D3(BJ) against ωB97M-V": {"on_each_member's_sign": {"agree": 3, "disagree": 0}, "on_each_pair's_order": {"agree": 3, "disagree": 0}, "mean_difference": 3.1, "mean_absolute_difference_as_percent_of_the_mean_size": 3.8, "mean_absolute_difference_in_changes_between_members_as_percent_of_their_mean_size": 7.2}, "r²SCAN-D4 against ωB97M-V": {"on_each_member's_sign": {"agree": 3, "disagree": 0}, "on_each_pair's_order": {"agree": 3, "disagree": 0}, "mean_difference": 1.4, "mean_absolute_difference_as_percent_of_the_mean_size": 3.2, "mean_absolute_difference_in_changes_between_members_as_percent_of_their_mean_size": 7.4}, "LC-ωPBE-D3(BJ) against ωB97M-V": {"on_each_member's_sign": {"agree": 3, "disagree": 0}, "on_each_pair's_order": {"agree": 3, "disagree": 0}, "mean_difference": 21.2, "mean_absolute_difference_as_percent_of_the_mean_size": 26.1, "mean_absolute_difference_in_changes_between_members_as_percent_of_their_mean_size": 9.5}, "ωB97M-V in C-PCM against ωB97M-V": {"on_each_member's_sign": {"agree": 3, "disagree": 0}, "on_each_pair's_order": {"agree": 3, "disagree": 0}, "mean_difference": -9.57, "mean_absolute_difference_as_percent_of_the_mean_size": 11.8, "mean_absolute_difference_in_changes_between_members_as_percent_of_their_mean_size": 1.6}, "CCSD(T) against ωB97M-V": {"on_each_member's_sign": {"agree": 2, "disagree": 0}, "on_each_pair's_order": {"agree": 1, "disagree": 0}, "mean_difference": 14.4, "mean_absolute_difference_as_percent_of_the_mean_size": 15.0, "mean_absolute_difference_in_changes_between_members_as_percent_of_their_mean_size": 9.9}}}]}